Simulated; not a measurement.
{"formula": "ZrCrSi", "space_group": "P4/nmm", "property": "orbital make-up of the electronic states", "method": {"name": "r²SCAN, with Löwdin's projections of the states", "program": "our DFT code", "known_error": "In our tests on 61 crystals, our DFT code and VASP agreed within 0.05 eV on a centre and 1 point on a share nine times in ten, but another choice of orbitals often changes a share by 10 to 60% of itself, and typically moves a centre by 0.1 eV, or by 0.3 for an early metal's d and 0.7 for a metal's p."}, "notes": ["Our DFT code projects the states on free atoms' orbitals, made orthogonal by Löwdin's method, and our own script averages over energy, so counts and shares are approximate.", "A shell's centre is the mean energy of the middle 80% of its filled states, over all its element's atoms, and its marks are the means around their 10% and 90% points. Its count includes its share of the bonds, so a formally empty shell has one too.", "Energies are from the Fermi level, and states are counted down to −17 eV. A shell may have gaps between its marks, so its centre is a mean and needn't be a level. Weight in a distant band can pull a mark far out, and the centre too.", "Densities of states are of both spins, and are converged to about 5%, except beside narrow peaks and in dips. Those at the Fermi level are averaged over about 0.1 eV, so beside a steep edge they take in its tail.", "The rest of the states lies in shells that aren't named, such as most elements' outer s, or in no orbital, as between the atoms. Most metals' empty p shells aren't projected on, so their neighbours' counts and shares take in part of that weight.", "The remaining notes are on the crystal's structure and ground state.", "r²SCAN can give a metal moments that are too large, or that the real one lacks, and can choose the wrong order.", "r²SCAN's large moments on Cr made several metals' volumes over 5% too large in our tests."], "structure": {"origin_choice": 2, "cell": {"a": 3.753, "c": 7.061}, "sites": [["Zr", "2c", 0.25, 0.25, 0.3541], ["Cr", "2a", 0.75, 0.25, 0], ["Si", "2c", 0.25, 0.25, 0.7515]], "relaxed_in": "r²SCAN", "starting_structure": "a guess, made by putting other elements into another crystal's structure, and relaxing or resizing it with learned potentials"}, "values": {"filled_shells": {"Zr 4d": {"electrons_per_atom": 3.1, "centre_eV": -2.05, "lower_mark_eV": -5.7, "upper_mark_eV": -0.6}, "Cr 3d": {"electrons_per_atom": 5.0, "centre_eV": -2.25, "lower_mark_eV": -4.2, "upper_mark_eV": -0.9}, "Si 3p": {"electrons_per_atom": 3.1, "centre_eV": -3.06, "lower_mark_eV": -4.9, "upper_mark_eV": -1.2}}, "states_at_the_fermi_level_per_eV_per_atom": 0.38, "mean_states_per_eV_per_atom_in_ranges_from_the_fermi_level": {"−1.5 to 0 eV": 0.74, "−0.3 to 0 eV": 0.38, "0 to 0.3 eV": 0.48, "0 to 1.5 eV": 0.67}, "shares_at_the_fermi_level_percent": {"Zr 4d": 41, "Cr 3d": 35, "Si 3p": 13, "the rest": 11}, "states_at_the_fermi_level_per_eV_per_atom_of_its_element": {"Zr 4d": 0.47, "Cr 3d": 0.4, "Si 3p": 0.14}}, "ground_state": {"method": "r²SCAN", "program": "our DFT code", "energy_above_hull_meV_per_atom": 0, "magnetic_order": "antiferromagnetic"}, "notes_on_the_results": {"notes": ["Within 1.5 eV of the Fermi level the density of states, per eV and atom and averaged over about 0.1 eV, is highest (1.37) at +1.40 eV. Within 1.5 eV of the Fermi level it is lowest (0.38) at −0.20 eV."]}, "run_times": {"this_property": ["Our DFT code, r²SCAN single point with density of states (12 atoms, 300 k-points, 1,620-point k-mesh for the density of states, spin-polarised): 31 s on 16 vCPUs (Intel Xeon)."]}}